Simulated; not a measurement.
{"material": "R-3m SrCN₂(01-12) on C2/c Ba₂ZnO₃(001)", "family": "junctions of semiconductors and insulators", "design": {"substrate": "Ba2ZnO3", "film": "SrCN2", "fit": 1}, "method": "One abrupt interface between two stoichiometric slabs in vacuum, at 0 K, with the film strained to the substrate. Indices are on the axes of each space group's standard setting. Each crystal was relaxed beforehand in r²SCAN+rVV10 in VASP. The learned potential PET-MAD ranked its faces and endings, and with D3 chose the arrangement, and but for magnetic metals and some other magnets set the film's thinning and inner displacements and each slab's far face, which DFT holds as they are. r²SCAN+rVV10 in our DFT code (PAW, 480 eV, dipole correction) relaxed up to 6 Å on each side of the interface, and the same atoms of each slab alone, for up to three pairs of endings. The values are those of the pair with the highest work of separation less the cost of its two cuts, which is the potential's less what the bare slabs gain in DFT. Band edges are those of the unstrained bulk crystals in HSE06, plus any spin–orbit shift from r²SCAN in VASP, lined up by the atoms' potentials in each slab's middle, and followed to the interface along any field there.", "check_against_measurements": {"summary": "The valence offsets were compared with published measurements on 103 pairs, whatever face was measured, and the conduction offsets on 40, many of them derived from measured gaps. They were 0.91 and 0.93 eV off (root mean square). Half of the valence offsets were within 0.38 eV, but 19 missed by over 1 eV, and the worst by 3.9 eV. Sorted afterwards, those with a face that is said to be made neutral by a partly filled plane, or with a warning of a field, did no better than predicting no change, and those with a gap of over 6 eV were about 1.2 eV off. The work and the dipole are unchecked. About a fifth of the library was added after this comparison: most of its magnets, ordered alloys and semimetals, every crystal of over 24 atoms, and those with Pr, Nd or a noble gas.", "properties": {"valence offset": {"bar": "missed, with a mean error in a change of 0.92 eV, against a bar of 0.35 and 1.76 for predicting no change", "least_change_taken_as_resolved": "0.95 eV"}, "conduction offset": {"bar": "missed, with a mean error in a change of 0.70 eV, against a bar of 0.35 and 1.42 for predicting no change", "least_change_taken_as_resolved": "0.95 eV"}}}, "known_limit": "Our DFT code often warns that a k-mesh, which is shifted off Γ, lacks the crystal's symmetry. For 107 bulk crystals with that warning, the HSE06 gaps were within 0.1 eV of VASP's. Its effect on the slabs is untested.", "warnings": ["Nothing tests how far the two crystals would react in time, or whether this interface could be grown. Other faces, endings or oxygen contents can give very different values."], "caution": "Some of these results are doubtful; see the notes after them.", "substrate": {"formula": "Ba2ZnO3", "space_group": "C2/c", "lattice_lengths_A": [5.803, 11.328, 12.557], "face": "(001)", "cells_in_the_ending": 1, "outer_planes_before_relaxing": "O, Ba at 0.5 Å, BaO at 1.4 Å, Zn at 1.6 Å", "on_the_relaxed_bare_face": "each element's outermost atom lies at a depth of 0.0 Å for O, 0.3 Å for Ba and 1.3 Å for Zn", "hse06_gap_eV": 4.47, "r2scan_rvv10_gap_without_spin_orbit_coupling_eV": 3.44, "spin_orbit_coupling_included": true, "bare_ionisation_energy_eV": 5.2, "bare_electron_affinity_eV": 0.73}, "film": {"formula": "SrCN2", "space_group": "R-3m", "lattice_lengths_A": [3.952, 3.952, 15.122], "face": "(01-12)", "cells_in_the_ending": 1, "outer_planes_before_relaxing": "N, SrC at 0.5 Å, N at 1.0 Å", "on_the_relaxed_bare_face": "each element's outermost atom lies at a depth of 0.0 Å for N, 0.2 Å for C and 0.3 Å for Sr", "note": "The lattice lengths are the unstrained crystal's, and the bare levels the strained film's.", "hse06_gap_eV": 4.41, "r2scan_rvv10_gap_without_spin_orbit_coupling_eV": 3.46, "spin_orbit_coupling_included": true, "bare_ionisation_energy_eV": 5.07, "bare_electron_affinity_eV": 0.66}, "fit": "3 cells of SrCN₂(01-12) on 2 of Ba₂ZnO₃(001), with [01-1-1] along [100], in 65.7 Å² and 144 atoms; the film is strained by +4.9% and −4.5% in the plane and −0.3% along its normal", "values": {"valence_offset_eV": 0.61, "conduction_offset_eV": 0.55, "work_of_separation_J_per_m2": 0.83, "shortest_distance_across_A": 2.4, "interface_dipole_eV": 0.48, "alignment": "staggered (type II), with the lower conduction edge in Ba₂ZnO₃ and the higher valence edge in SrCN₂"}, "standard_errors": {}, "definitions": {"valence_offset_eV": "The film's valence edge less the substrate's.", "conduction_offset_eV": "The film's conduction edge less the substrate's.", "work_of_separation_J_per_m2": "The energy to part the interface into two relaxed slabs, with the film still strained.", "shortest_distance_across_A": "The shortest distance between an atom of the substrate and one of the film.", "interface_dipole_eV": "How far joining raises the film's levels against the substrate's, from where a common vacuum level puts them."}, "search": ["the learned potential PET-MAD, with D3's dispersion, relaxed 32 placings, and has a work of separation of 0.85 J/m² for this one", "Ba₂ZnO₃ ends, before relaxing and in one cell of its face, in O, Ba at 0.5 Å, BaO at 1.4 Å, Zn at 1.6 Å", "SrCN₂ ends, before relaxing and in one cell of its face, in N, SrC at 0.5 Å, N at 1.0 Å"], "other_endings": [], "bonding": "shortest distance across 2.40 Å (Sr–O, the film's atom first); contacts within 1.17 times their covalent radii and 0.7 Å of both atoms' shortest: Sr–O 3.0 per nm² at 2.40–2.41 Å, N–Ba 6.1 per nm² at 2.78–3.04 Å, C–Ba 3.0 per nm² at 3.31–3.36 Å, Sr–Ba 1.5 per nm² at 4.41 Å", "structure": {"cell_A": [[5.803, 0.0, 0.0], [0.0, 11.328, 0.0], [0.0, 0.0, 50.4]], "symbols": "O Ba O Ba Zn O O Zn Ba O Ba O O Ba O Ba Zn O O Zn Ba O Ba O O Ba O Ba Zn O O Zn Ba O Ba O O Ba O Ba Zn O O Zn Ba O Ba O O Ba O Ba Zn O O Zn Ba O Ba O O Ba O Ba Zn O O Zn Ba O Ba O N Sr C N N Sr C N N Sr C N N Sr C N N Sr C N N Sr C N N Sr C N N Sr C N N Sr C N N Sr C N N Sr C N N Sr C N N Sr C N N Sr C N N Sr C N N Sr C N N Sr C N N Sr C N", "substrate_atoms": 72, "positions_from_the_learned_potential_A": [[0.7, 4.36, 7.41], [3.18, 4.28, 7.73], [2.92, 1.95, 8.57], [0.33, 2.32, 8.79], [3.25, 0.02, 8.74], [4.91, 11.28, 9.87], [4.86, 4.57, 9.9], [0.7, 11.31, 10.99], [3.59, 2.31, 11.17], [0.96, 1.92, 11.39], [0.69, 4.48, 12.1], [3.44, 4.55, 12.63], [3.75, 1.12, 13.49], [0.7, 1.18, 14.0], [0.4, 3.73, 14.73], [3.6, 3.34, 14.98], [0.69, 5.64, 15.11], [2.33, 5.63, 16.19], [2.33, 1.08, 16.19], [3.97, 5.64, 17.28], [1.06, 3.34, 17.41], [4.26, 3.73, 17.66], [3.96, 1.18, 18.39], [0.92, 1.12, 18.9], [1.23, 4.55, 19.76], [3.95, 4.48, 20.28], [3.74, 1.92, 21.04], [1.08, 2.29, 21.24], [4.01, 11.32, 21.41], [5.62, 11.29, 22.57], [5.53, 4.59, 22.46], [1.51, 0.02, 23.68], [4.27, 2.38, 23.66], [1.78, 1.95, 23.85], [1.28, 4.39, 24.61], [3.89, 4.51, 25.04], [3.61, 10.02, 7.41], [0.28, 9.94, 7.73], [0.01, 7.61, 8.57], [3.23, 7.99, 8.79], [0.35, 5.69, 8.74], [2.01, 5.61, 9.87], [1.96, 10.24, 9.9], [3.6, 5.65, 10.99], [0.68, 7.97, 11.17], [3.86, 7.58, 11.39], [3.59, 10.14, 12.1], [0.54, 10.21, 12.63], [0.85, 6.78, 13.49], [3.6, 6.84, 14.0], [3.3, 9.39, 14.73], [0.7, 9.0, 14.98], [3.59, 11.31, 15.11], [5.23, 11.3, 16.19], [5.23, 6.74, 16.19], [1.07, 11.31, 17.28], [3.96, 9.0, 17.41], [1.36, 9.39, 17.66], [1.06, 6.84, 18.39], [3.82, 6.78, 18.9], [4.13, 10.21, 19.76], [1.1, 10.13, 20.3], [0.79, 7.59, 20.97], [3.98, 7.97, 21.2], [1.02, 5.67, 21.37], [2.63, 5.65, 22.45], [2.73, 10.27, 22.46], [4.24, 5.74, 23.61], [1.45, 7.93, 23.66], [4.64, 7.62, 23.74], [4.43, 9.96, 24.55], [1.5, 10.04, 25.13], [1.45, 1.64, 42.99], [5.6, 11.08, 42.7], [2.64, 9.19, 42.76], [3.85, 9.19, 42.49], [5.52, 11.09, 40.13], [3.77, 9.2, 39.8], [0.87, 11.09, 39.72], [2.03, 11.09, 39.31], [3.93, 1.69, 37.18], [2.14, 11.02, 36.66], [5.04, 9.13, 36.66], [0.35, 9.03, 36.15], [2.44, 11.13, 34.07], [0.66, 9.13, 33.56], [3.56, 11.02, 33.56], [4.67, 10.91, 33.04], [0.73, 1.54, 30.99], [4.86, 10.94, 30.45], [1.94, 9.06, 30.42], [3.05, 9.07, 29.89], [4.06, 10.95, 27.12], [2.03, 9.31, 27.37], [5.2, 11.1, 27.58], [0.5, 11.22, 28.09], [1.45, 5.41, 42.99], [5.6, 3.53, 42.7], [2.64, 1.64, 42.76], [3.85, 1.64, 42.49], [5.52, 3.53, 40.13], [3.77, 1.64, 39.8], [0.87, 3.54, 39.72], [2.03, 3.53, 39.31], [3.93, 5.46, 37.18], [2.14, 3.47, 36.66], [5.04, 1.58, 36.66], [0.35, 1.47, 36.15], [2.44, 3.57, 34.07], [0.66, 1.58, 33.56], [3.56, 3.47, 33.56], [4.67, 3.36, 33.04], [0.8, 5.29, 30.87], [4.79, 3.41, 30.48], [1.9, 1.49, 30.6], [3.05, 1.45, 30.19], [4.65, 3.1, 27.87], [2.53, 1.58, 27.71], [0.0, 3.36, 27.55], [1.17, 3.62, 27.25], [1.45, 9.19, 42.99], [5.6, 7.3, 42.7], [2.64, 5.42, 42.76], [3.85, 5.42, 42.49], [5.52, 7.31, 40.13], [3.77, 5.42, 39.8], [0.87, 7.31, 39.72], [2.03, 7.31, 39.31], [3.93, 9.24, 37.18], [2.14, 7.25, 36.66], [5.04, 5.36, 36.66], [0.35, 5.25, 36.15], [2.44, 7.35, 34.07], [0.66, 5.36, 33.56], [3.56, 7.25, 33.56], [4.67, 7.14, 33.04], [0.81, 9.05, 30.91], [4.84, 7.18, 30.37], [1.93, 5.31, 30.4], [3.07, 5.33, 29.94], [5.24, 7.09, 27.73], [3.37, 5.31, 27.28], [0.43, 6.96, 27.04], [1.48, 6.89, 26.36]], "relaxed_positions_A": [[0.7, 4.36, 7.41], [3.18, 4.28, 7.73], [2.92, 1.95, 8.57], [0.33, 2.32, 8.79], [3.25, 0.02, 8.74], [4.91, 11.28, 9.87], [4.86, 4.57, 9.9], [0.7, 11.31, 10.99], [3.59, 2.31, 11.17], [0.96, 1.92, 11.39], [0.69, 4.48, 12.1], [3.44, 4.55, 12.63], [3.75, 1.12, 13.49], [0.7, 1.18, 14.0], [0.4, 3.73, 14.73], [3.6, 3.34, 14.98], [0.69, 5.64, 15.11], [2.33, 5.63, 16.19], [2.33, 1.08, 16.19], [3.97, 5.64, 17.28], [1.06, 3.34, 17.41], [4.26, 3.73, 17.66], [3.96, 1.18, 18.39], [0.92, 1.12, 18.9], [1.23, 4.55, 19.76], [3.93, 4.49, 20.28], [3.72, 1.93, 21.05], [1.06, 2.3, 21.25], [4.01, 11.33, 21.41], [5.62, 11.32, 22.57], [5.52, 4.57, 22.45], [1.51, 0.02, 23.69], [4.27, 2.36, 23.66], [1.77, 1.95, 23.9], [1.27, 4.4, 24.6], [3.9, 4.5, 25.04], [3.61, 10.02, 7.41], [0.28, 9.94, 7.73], [0.01, 7.61, 8.57], [3.23, 7.99, 8.79], [0.35, 5.69, 8.74], [2.01, 5.61, 9.87], [1.96, 10.24, 9.9], [3.6, 5.65, 10.99], [0.68, 7.97, 11.17], [3.86, 7.58, 11.39], [3.59, 10.14, 12.1], [0.54, 10.21, 12.63], [0.85, 6.78, 13.49], [3.6, 6.84, 14.0], [3.3, 9.39, 14.73], [0.7, 9.0, 14.98], [3.59, 11.31, 15.11], [5.23, 11.3, 16.19], [5.23, 6.74, 16.19], [1.07, 11.31, 17.28], [3.96, 9.0, 17.41], [1.36, 9.39, 17.66], [1.06, 6.84, 18.39], [3.82, 6.78, 18.9], [4.13, 10.21, 19.76], [1.1, 10.15, 20.29], [0.78, 7.6, 20.96], [3.97, 7.97, 21.19], [1.01, 5.67, 21.37], [2.62, 5.66, 22.46], [2.73, 10.26, 22.47], [4.24, 5.73, 23.59], [1.45, 7.93, 23.62], [4.65, 7.62, 23.74], [4.44, 9.96, 24.54], [1.52, 10.03, 25.13], [1.45, 1.65, 42.91], [5.6, 11.09, 42.63], [2.65, 9.2, 42.69], [3.85, 9.21, 42.41], [5.52, 11.1, 40.05], [3.77, 9.21, 39.72], [0.88, 11.1, 39.64], [2.03, 11.1, 39.23], [3.93, 1.7, 37.11], [2.14, 11.03, 36.59], [5.04, 9.15, 36.59], [0.35, 9.04, 36.07], [2.45, 11.14, 34.0], [0.66, 9.15, 33.48], [3.56, 11.03, 33.48], [4.67, 10.92, 32.96], [0.74, 1.58, 30.93], [4.87, 10.97, 30.37], [1.96, 9.08, 30.4], [3.08, 9.09, 29.89], [4.07, 10.96, 27.11], [2.03, 9.3, 27.35], [5.21, 11.1, 27.55], [0.52, 11.23, 28.05], [1.45, 5.42, 42.91], [5.6, 3.54, 42.63], [2.65, 1.65, 42.69], [3.85, 1.65, 42.41], [5.52, 3.55, 40.05], [3.77, 1.66, 39.72], [0.88, 3.55, 39.64], [2.03, 3.55, 39.23], [3.93, 5.47, 37.11], [2.14, 3.48, 36.59], [5.04, 1.59, 36.59], [0.35, 1.48, 36.07], [2.45, 3.59, 34.0], [0.66, 1.59, 33.48], [3.56, 3.48, 33.48], [4.67, 3.37, 32.96], [0.8, 5.31, 30.83], [4.79, 3.43, 30.41], [1.91, 1.52, 30.55], [3.07, 1.48, 30.14], [4.65, 3.09, 27.82], [2.52, 1.6, 27.63], [0.02, 3.38, 27.54], [1.18, 3.68, 27.28], [1.45, 9.2, 42.91], [5.6, 7.32, 42.63], [2.65, 5.43, 42.69], [3.85, 5.43, 42.41], [5.52, 7.32, 40.05], [3.77, 5.43, 39.72], [0.88, 7.32, 39.64], [2.03, 7.32, 39.23], [3.93, 9.25, 37.11], [2.14, 7.26, 36.59], [5.04, 5.37, 36.59], [0.35, 5.26, 36.07], [2.45, 7.36, 34.0], [0.66, 5.37, 33.48], [3.56, 7.26, 33.48], [4.67, 7.15, 32.96], [0.81, 9.08, 30.86], [4.86, 7.21, 30.32], [1.94, 5.33, 30.37], [3.09, 5.36, 29.91], [5.25, 7.13, 27.71], [3.4, 5.33, 27.24], [0.45, 6.97, 27.01], [1.48, 6.88, 26.34]], "largest_force_eV_per_A": 0.072}, "notes_on_the_results": {"warnings": ["The joined cell has rearranged, moving an atom of N in SrCN₂ by 1.8 Å, and another search could end elsewhere."]}, "run_times": ["structure search with the learned potential PET-MAD and D3 (144 atoms): 534 s on 16 vCPUs (AMD EPYC).", "r²SCAN+rVV10 potentials and edges of a bulk crystal in our DFT code, 2 runs (4 to 24 atoms): 8 to 14 s each on 16 vCPUs (AMD EPYC).", "HSE06 band edges of a bulk crystal in our DFT code (24 atoms): 9 s on 60 vCPUs (AMD EPYC).", "HSE06 band edges of a bulk crystal in our DFT code (4 atoms): 6 s on 16 vCPUs (AMD EPYC).", "r²SCAN+rVV10 relaxation of a slab in our DFT code, 3 runs (72 to 144 atoms): 56 to 551 s each on 16 vCPUs (AMD EPYC, Intel Xeon).", "r²SCAN+rVV10 single point of a slab in our DFT code, 3 runs (72 to 144 atoms): 30 to 118 s each on 16 vCPUs (AMD EPYC)."]}